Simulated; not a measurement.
{"formula": "Fr2Pb3I8", "space_group": "C2/m", "property": "Bader charges", "method": {"name": "r²SCAN+rVV10, with Bader's analysis of the density", "program": "our DFT code", "known_error": "In our tests on over 100 crystals, our DFT code's and VASP's mean charges of an element differed by 0.01 e in the median, and by about 0.3 e at most, in perchlorates, where our DFT code's match a calculation with all the electrons."}, "notes": ["A Bader charge is not an oxidation state: in a salt it's usually smaller, and in an alloy it also counts how the atoms share the space.", "Our own script averages the atoms' charges, and gives any maximum of the density on a bond between two like atoms of a non-metal or metalloid to those atoms.", "The values leave out spin–orbit coupling.", "The remaining notes are on the crystal's structure and ground state.", "Nearly all the compounds of Fr from which the hull is built are copies of like elements' compounds, so a missing competing phase is likelier than usual.", "Without spin–orbit coupling, the gap in r²SCAN+rVV10 of a halide of Tl or Pb is typically about 10% too narrow.", "With spin–orbit coupling a gap in r²SCAN+rVV10 is usually too narrow, so it needn't be nearer the real one than the gap without."], "structure": {"cell": {"a": 18.739, "b": 9.204, "c": 8.211, "beta": 106.46}, "sites": [["Fr", "4i", 0.2555, 0, 0.8246], ["Pb", "2a", 0, 0, 0], ["Pb", "4h", 0, 0.2563, 0.5], ["I", "4i", 0.1053, 0, 0.3895], ["I", "4i", 0.3898, 0, 0.5501], ["I", "8j", 0.0981, 0.2479, 0.892]], "relaxed_in": "r²SCAN+rVV10", "starting_structure": "a guess, made by putting other elements into another crystal's structure, with its cell estimated from like compounds, by learned potentials and a fit to DFT's volumes"}, "values": {"mean_charges_e": {"Fr": 0.84, "Pb": 1.02, "I": -0.59}, "mean_basin_volumes_Å3": {"Fr": 45.6, "Pb": 27.1, "I": 54.9}}, "ground_state": {"method": "r²SCAN+rVV10", "program": "our DFT code", "energy_above_hull_meV_per_atom": 59, "magnetic_order": "none"}, "notes_on_the_results": {"notes": ["The basins leave out 10% of the cell, where the density is under 0.001 electrons per bohr³."]}, "run_times": {"this_property": ["Our DFT code, r²SCAN+rVV10 single point with Bader charges (13 atoms, 60 k-points): 58 s on 16 vCPUs (Intel Xeon)."]}}